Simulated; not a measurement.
{"formula": "Ge2P2S6", "space_group": "P2_1/c", "property": "lattice thermal conductivity", "of": {"temperature_K": 300}, "method": {"name": "the phonons' Boltzmann equation with three-phonon, four-phonon and isotope scattering, and wave-like tunnelling between branches, on forces from r²SCAN", "program": "The DFT code, phono3py 4.13 and FourPhonon 1.3, with our own scripts for the force constants", "known_error": "In our test of r²SCAN near 300 K on 44 crystals that are bonded in three dimensions, it lay typically 13% above single crystals' measured values and 50% above polycrystals', and one in ten was off by a factor of 2."}, "notes": ["The crystal is taken as perfectly ordered, and any mixing of its elements on one kind of site, as in a solid solution, would usually lower the conductivity, and greatly if their masses differ widely.", "The conductivity is a mean over directions, for the perfect lattice as it is at 0 K, whether or not that survives to this temperature.", "The force constants were fitted to the forces in 70 randomly displaced supercells, with Born charges found by perturbation theory with r²SCAN.", "The strongest bonds set the cubic forces' share, which says little of a loosely held atom.", "The carriers' medians are weighted by the heat that each mode carries, and that of the free path needn't be the product of the other two. These medians follow whichever modes still carry the heat, so more scattering can raise them.", "The carriers' speed along a direction is only its part that way, and the figures that name no direction are of the mean.", "Branches are counted from the lowest at each wavevector.", "The phonons' mesh has 315 wavevectors, and a listed mode's share of the heat is that of all its equivalent wavevectors together. The modes nearest Γ also stand for the longer waves that the mesh misses, so their shares, and those of the lowest frequencies, depend on the mesh.", "Tunnelling between branches is in the conductivity, and is left out of the shares of the heat and of the medians.", "An element's sites are numbered in the order in which the structure lists them.", "Wavevectors q are in the reciprocal axes of the conventional cell.", "The remaining notes are on the crystal's structure and ground state.", "The gap in r²SCAN is typically 20 to 30% too narrow, by our tests."], "values": {"conductivity_W_per_m_K": 1.7, "conductivity_by_axis_W_per_m_K": {"a": 2.8, "b": 0.95, "c": 1.7}, "principal_conductivities_W_per_m_K": [0.95, 1.3, 2.8], "isotopically_pure_conductivity_W_per_m_K": 1.7, "conductivity_in_100_nm_grains_W_per_m_K": 1.2, "conductivity_by_axis_within_one_100_nm_grain_W_per_m_K": {"a": 2.0, "b": 0.69, "c": 1.2}, "frequency_below_which_heat_is_carried_in_100_nm_grains_cm-1": {"50%": 38, "90%": 119}, "percent_of_heat_by_the_lowest_three_branches_in_100_nm_grains": 66, "lattice_thermal_diffusivity_mm2_per_s": 1.1, "isochoric_heat_capacity_MJ_per_m3_K": 1.55, "heat_carriers": {"median_free_path_nm": 34, "median_speed_km_per_s": 2.2, "median_lifetime_ps": 15, "percent_of_heat_capacity_that_carries_half_the_heat": 0.53}, "heat_carriers_along_the_best_direction": {"median_speed_km_per_s": 2.0, "median_lifetime_ps": 16, "percent_of_heat_capacity_that_carries_half_the_heat": 0.34}, "heat_carriers_along_the_worst_direction": {"median_speed_km_per_s": 1.5, "median_lifetime_ps": 15, "percent_of_heat_capacity_that_carries_half_the_heat": 0.24}, "frequency_below_which_heat_is_carried_cm-1": {"50%": 34, "90%": 98}, "percent_of_heat_by_frequency_cm-1": {"0 to 20": 16, "20 to 40": 48, "40 to 60": 16, "60 to 80": 7, "80 to 100": 3, "100 to 120": 3, "120 to 140": 1, "140 to 160": 1, "160 to 180": 0, "over 180": 5}, "percent_of_heat_by_branch": {"1": 22, "2": 23, "3": 31, "4": 2, "5": 3, "6": 1, "7 to 60": 18}, "modes_that_carry_the_most_heat": [{"branch": 3, "at": "q = (1/9, 0, −1/5)", "equivalent_wavevectors": 2, "frequency_cm-1": 33, "speed_km_per_s": 5.0, "lifetime_ps": 30, "percent_of_heat": 4.9}, {"branch": 3, "at": "q = (1/9, 0, 0)", "equivalent_wavevectors": 2, "frequency_cm-1": 32, "speed_km_per_s": 4.6, "lifetime_ps": 30, "percent_of_heat": 4.4}, {"branch": 3, "at": "q = (1/9, 1/7, −1/5)", "equivalent_wavevectors": 4, "frequency_cm-1": 38, "speed_km_per_s": 4.4, "lifetime_ps": 18, "percent_of_heat": 3.9}, {"branch": 3, "at": "q = (1/9, 1/7, 0)", "equivalent_wavevectors": 4, "frequency_cm-1": 37, "speed_km_per_s": 4.0, "lifetime_ps": 19, "percent_of_heat": 3.5}, {"branch": 3, "at": "q = (0, 1/7, 0)", "equivalent_wavevectors": 2, "frequency_cm-1": 17, "speed_km_per_s": 2.6, "lifetime_ps": 52, "percent_of_heat": 2.3}, {"branch": 3, "at": "q = (0, 0, 1/5)", "equivalent_wavevectors": 2, "frequency_cm-1": 24, "speed_km_per_s": 3.4, "lifetime_ps": 29, "percent_of_heat": 2.3}, {"branch": 2, "at": "q = (0, 0, 1/5)", "equivalent_wavevectors": 2, "frequency_cm-1": 17, "speed_km_per_s": 2.7, "lifetime_ps": 40, "percent_of_heat": 2.0}, {"branch": 2, "at": "q = (1/9, 1/7, 0)", "equivalent_wavevectors": 4, "frequency_cm-1": 26, "speed_km_per_s": 2.5, "lifetime_ps": 26, "percent_of_heat": 1.9}], "heat_capacity_weighted_anharmonic_linewidth_percent_of_frequency": 2.4, "cubic_forces_at_classical_thermal_displacements_percent_of_harmonic": 17, "four_phonon_percent_of_heat_carrying_phonons_scattering": 10, "tunnelling_percent_of_conductivity": 10}, "structure": {"cell": {"a": 6.346, "b": 7.65, "c": 11.441, "beta": 123.63}, "sites": [["Ge", "4e", 0.2522, 0.1827, 0.2061], ["P", "4e", 0.3734, 0.6021, 0.4231], ["S", "4e", 0.1416, 0.0094, 0.732], ["S", "4e", 0.1818, 0.6905, 0.5076], ["S", "4e", 0.4017, 0.2006, 0.5665]], "relaxed_in": "r²SCAN", "starting_structure": "a guess, made by putting other elements into another crystal's structure, and relaxing or resizing it with learned potentials"}, "ground_state": {"method": "r²SCAN", "program": "dft", "energy_above_hull_meV_per_atom": 46, "magnetic_order": "none"}, "notes_on_the_results": {"notes": ["The direction of the lowest principal value lies along b.", "The conductivity would be 11% higher without four-phonon scattering, and unchanged in the relaxation-time approximation.", "Our own correction for the longest sound waves, which phono3py's mesh samples poorly, gives 16% of the conductivity.", "The grains' walls are taken to scatter every phonon. The conductivity in grains includes 0.16 W/(m K) of tunnelling, which was calculated again with the walls' scattering added to the modes' widths. The values by axis within one grain include tunnelling.", "Tunnelling isn't calculated again for the mean values without four-phonon scattering and with one isotope of each element, but is held at 0.16 W/(m K).", "By the fitted force constants, the lowest optical mode at Γ is 59 cm⁻¹, moving the atoms mostly along a, with 54% of its kinetic energy on Ge and 36% on S (19% on S2 and 14% on S3); and the lowest mode of the waves that double the cell, at q = (0, 1/2, 1/2), is 27 cm⁻¹, with 49% of its kinetic energy on S (19% on S2 and 15% on S1), 36% on Ge and 16% on P. Under 40 cm⁻¹ the fit can be off by tens of cm⁻¹, and can hide a weak instability. A mode can be low because its atoms are heavy, so these shares needn't show which atom is held most loosely.", "A separate calculation of its harmonic spectrum, by frozen waves, found no imaginary mode at its own wavevectors.", "The remaining notes are on the crystal's structure and ground state.", "Another structure of this formula, one built by analogy with a form of SnPS₃, in space group Pc, whose strongest bonds, judged by their lengths, form layers, lies 19 meV per atom below the crystal."]}, "run_times": {"this_property": ["Drawing of randomly displaced supercells: 2 s on 4 vCPUs (AMD EPYC).", "r²SCAN single point, 74 runs: from 5 s (80 atoms, 3 k-points) to 56 s (100 atoms, 2×2×2 k-mesh) on 16 vCPUs, summing to 20 min.", "r²SCAN DFPT permittivity and Born charges with their ground state (20 atoms, 36 k-points, further k-points of its own for the field's response): 1.9 min on 16 vCPUs (Intel Xeon).", "phono3py and FourPhonon, phonon Boltzmann transport with three-phonon scattering and randomly sampled four-phonon processes, after a fit of force constants to given forces (20 atoms, 315 three-phonon q-points): 7.7 min on 16 vCPUs (AMD EPYC).", "Together these used 7.8 vCPU-hours."]}}